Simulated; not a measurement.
{"film": "amorphous Ga–Zn oxide (Ga:Zn = 2:1)", "defect": "one added O", "series": "Added O atoms in amorphous Ga–Zn oxide (Ga:Zn = 2:1), from site to site", "method": "Plane-wave PAW DFT in our DFT code, at the one k-point (¼, ¼, ¼) and at the film's own fixed lattice. r²SCAN found the structures, with the middle of a smooth cutoff at 330 eV in the searches and then at 540 eV. HSE06, DD-PBE0 and HISS are single points at those structures, at 510 eV. DD-PBE0 has 1/ε∞ = 0.313 of exact exchange, by the film's calculated ε∞, and HISS is a double range-separated hybrid. An even number of electrons was relaxed without spin, and then tested for a lower magnetic state in r²SCAN, but in the hybrids only at a peroxide's saddles with a narrow gap. \"HSE06, relaxed\" is no single point, but has each structure converged again in HSE06. At each charge DFT relaxed starting structures about the site. Where a first round of those gave a form of the wanted sort, with an even number of electrons, a learned potential proposed more. The lowest form of that sort was taken, which needn't be the lowest in the cell. Where hops were searched, it then settled, step by step, into any lower minimum that it reaches with its charge kept, either over less than 0.2 eV or, if that minimum is no hop away, by a way no higher than its lowest hop. The film wasn't annealed about it. At −2 the added O is an oxide ion like the rest, and is taken to be the one that is left over when all O are matched to the perfect film's sites by the least movement. At 0 two O are bonded, as a peroxide. The first starts lay within about 3.5 Å of the chosen O, and were followed wherever they relaxed to. The charge −1, which has one hole within 4.2 Å of the added O, was searched from their forms. A single hole counts as trapped if two atoms have at least 0.45 of its spin in r²SCAN, by Hirshfeld's moments. r²SCAN tends to spread a hole, and to distort the film too little about it. It may find none where a hybrid would, and the hybrids' single points may bind one too weakly. That, or a missed form, would make the correlation energy U too low. So a hole was also relaxed in HSE06 directly, with the metals pushed back from one O near the defect, and the spin set there. It began from r²SCAN's lowest minimum, or from the form with no hole, and r²SCAN's starts may include its result. In \"HSE06, relaxed\", levels and comparisons between sites take the lower of the two forms, unless that hole went over 4.2 Å away. Where it's over 0.1 eV the lower, those comparisons leave out the other methods' values that involve this charge, as a film's means always do. They leave out those values in every method where HSE06's hole didn't stay at the defect, and r²SCAN's lies over 0.2 eV above one that spread or went elsewhere. A hop moves the defect by over 1.5 Å, or changes which anions are bonded to each other. It keeps its charge all the way, and in r²SCAN has a barrier back of at least 0.15 eV. Ways on which the charge leaves for a band weren't aimed at, and don't count. An oxide ion often moves by pushing on the next, so any O within 3 Å of it may make that move. But where the spare's own place moves no more than 1.5 Å, it's called a rearrangement, and isn't ranked among the ion's hops. A peroxide's paths were searched without spin, so a lower one on which its two holes part would be missed. A hop's barrier is r²SCAN's highest saddle over the start, with no zero-point energy or correction for images. Where it has several, those within 0.1 eV of that one were tested too, and some lower ones, as where its prefactor is large. So was every saddle at which a peroxide's bond is over 1.6 Å long, or shared with a third O, as the hybrids raise those. Its rate adds the waiting time over any of them that lengthens the wait by a quarter or more in some method. An untested one may still be the slowest. A rate is along that one way, and counts no time in any minimum but the start. A hop's end may fall further. A single hop may be undone, so these aren't the activation energies of diffusion. Climbing-image nudged elastic bands (NEBs) ran towards the likeliest neighbouring minima. A saddle was sought at each hump, and any that converged was relaxed down both sides, until saddles, or NEBs with no hump, joined the two ends, or a few rounds had run. The lowest hops found are given, with each sort of end in turn. Rates are from harmonic transition-state theory with quantum modes and no thermal expansion, times Skodje and Truhlar's tunnelling factor for a parabolic barrier. A prefactor is one saddle's rate divided by exp(−barrier/kT), so it includes the zero-point energy, which the barrier leaves out. Every method's rate has r²SCAN's prefactor, in which any other mode within 15 cm⁻¹ of zero counts as 15. The modes are the whole cell's, at the lower cutoff. Structures and charges are r²SCAN's. A way that was still unjoined after a few rounds of NEBs was dropped, unless those put it under every joined hop, in which case more were run. In, Ga and Zn count as bonded to O, F or N within 2.65, 2.35 and 2.5 Å, and to Cl within 0.35 more. Two anions are bonded within 2.1 Å, or 2.3 with Cl. A metal's count of O leaves out an added O₂. Its bond to O is broken or made if it passes that length by 0.15 Å on both sides.", "film's_making": "The film is modelled by 8 cubic, periodic and stoichiometric cells of 168 atoms, with no surface and no hydrogen of their own. A learned potential cooled each from a melt, at 10 K/ps from 1,900 to 700 K, at no pressure. r²SCAN relaxed the cells to zero pressure, though a cube keeps a shear stress of about 1 GPa, and aged them: it put a vacancy (neutral, and +2) or a proton at each O, or a hydride beside each metal atom, relaxed, undid that and relaxed again, and kept any form that was over 0.04 eV lower with no O–O or metal–metal bond. A wider search can still find lower ones. A sputtered or ALD film isn't made so, and its structure may differ.", "known_errors": "At 14 sites of seven such defects in two compositions, r²SCAN's search was repeated with about twice the starts and paths. Two, of F and Cl in an O's place, found lower starts and hadn't ended. Of the others' 14 lowest barriers, eight stayed within 0.05 eV, and six fell, by 3 to 23%, so a lower hop is often missed. Converged again in cells four times as large, in r²SCAN at the lower cutoff, 13 barriers moved by 0.06 eV (root mean square; 4% of their mean), and one of them by about 20%. Another, which moves 26 atoms, didn't converge there. At the same structures, 94 r²SCAN barriers, none of them O₂'s, differed in VASP by 0.05 eV (root mean square; 4% of their mean), and the oxide ion's by 9%. Against the RPA at the same structures, 131 barriers of F, Cl, N₂ and the oxide ion differed by 8% in r²SCAN, 4% in HSE06, 5% in DD-PBE0 and 14% in HISS (root mean squares, over their mean of 1.3 eV). But 31 of a peroxide were on average 5% under the RPA's in r²SCAN, and 28% over it in HSE06, 33% in DD-PBE0 and 55% in HISS. These defects' prefactors weren't tested, and nor was the harmonic approximation.", "lab_check": "We know of no measured barrier or rate that is surely this defect's, so these values are unchecked.", "cell": {"atoms": "Ga48 Zn24 O96", "side_Å": 12.83, "film's_density_g/cm³": 5.08}, "site": "cell 1, site 127, an O that was chosen at random, apart from its cell's others", "charges": [{"charge": "−2", "start": {"it_is": "an oxide ion", "its_anions": [{"atom": "O", "its_metals_(and_how_many_O_each_has)": "Ga at 1.81 Å (4 O), Zn at 1.95 Å (4 O), Ga at 2.06 Å (5 O)", "Bader_charge_e": -1.32}]}, "other_charges'_lowest_forms,_with_electrons_at_the_conduction_edge": {"0": {"away_Å": 6.2, "over_this_start,_with_that_move_but_no_barrier_eV": {"r²SCAN": 2.91, "HSE06": 3.34, "DD-PBE0": 4.41, "HISS": 4.01, "HSE06, relaxed": 3.37}}, "−1": {"away_Å": 0.1, "over_this_start,_with_that_move_but_no_barrier_eV": {"r²SCAN": 1.56, "HSE06": 1.99, "DD-PBE0": 2.55, "HISS": 2.43, "HSE06, relaxed": 1.99}}}, "search": "22 relaxations at neighbouring places, 12 NEBs and 13 saddles, some of which may be the same", "hops": [{"hop": "the spare oxide ion moves on", "the_spare's_place_moves,_whichever_O_takes_it,_by_Å": 1.82, "saddles_on_the_way": 1, "film's_change": {"furthest_move": "O by 1.82 Å", "move_over_0.5_Å": "4 O", "bonds_broken": "2 Ga–O and 2 Zn–O", "bonds_made": "4 Ga–O and 2 Zn–O"}, "saddle": {"its_unstable_mode_moves_most": "O", "moving_O's_metals": "Ga at 1.92 Å (5 O), Ga at 1.95 Å (5 O), Zn at 2.04 Å (5 O)", "atoms_within_3.5_Å_of_the_moving_O_xyz": "O 0.00 0.00 0.00; Ga 0.55 -1.78 -0.44; Ga -1.08 -0.41 1.58; Zn 0.35 1.90 0.66; Ga 1.48 0.66 -1.79; O 0.02 -1.97 1.50; O 0.54 -0.99 -2.22; O -1.23 1.42 1.74; O 1.78 2.09 -0.71; O -2.09 0.98 -1.73; O 2.36 -1.79 -0.03; Ga -0.90 0.02 -2.88; O -2.79 -1.00 0.83; Zn 2.32 -1.24 1.85; Ga -3.09 -0.33 -0.88; O 1.48 0.14 3.04; O 0.35 1.40 -3.09", "imaginary_wavenumber_cm⁻¹": 78}, "end": {"it_is": "an oxide ion", "its_anions": [{"atom": "O", "its_metals_(and_how_many_O_each_has)": "Ga at 1.90 Å (5 O), Ga at 1.94 Å (5 O), Ga at 1.97 Å (5 O)", "Bader_charge_e": -1.35}]}, "end_over_the_start_eV": {"r²SCAN": 0.5, "HSE06": 0.5, "DD-PBE0": 0.49, "HISS": 0.46, "HSE06, relaxed": 0.5}, "barrier_eV": {"r²SCAN": 0.87, "HSE06": 0.86, "DD-PBE0": 0.85, "HISS": 0.84, "HSE06, relaxed": 0.86}, "barrier's_range_across_methods": {"eV": 0.04, "percent_of_their_mean": 4}, "zero-point_change_eV": -0.01, "rates": {"100 °C": {"prefactor_THz": 2.8, "log10_of_the_rate_per_second": {"r²SCAN": 0.6, "HSE06": 0.8, "DD-PBE0": 1.0, "HISS": 1.2, "HSE06, relaxed": 0.8}, "range_in_decades": 0.5}, "250 °C": {"prefactor_THz": 3.0, "log10_of_the_rate_per_second": {"r²SCAN": 4.1, "HSE06": 4.2, "DD-PBE0": 4.3, "HISS": 4.4, "HSE06, relaxed": 4.2}, "range_in_decades": 0.4}, "400 °C": {"prefactor_THz": 3.0, "log10_of_the_rate_per_second": {"r²SCAN": 5.9, "HSE06": 6.0, "DD-PBE0": 6.1, "HISS": 6.2, "HSE06, relaxed": 6.0}, "range_in_decades": 0.3}}}, {"hop": "the spare oxide ion moves on", "the_spare's_place_moves,_whichever_O_takes_it,_by_Å": 5.17, "saddles_on_the_way": 1, "film's_change": {"furthest_move": "O by 2.74 Å", "move_over_0.5_Å": "6 O and 1 Ga", "bonds_broken": "3 Ga–O and 2 Zn–O", "bonds_made": "4 Ga–O and 2 Zn–O"}, "saddle": {"its_unstable_mode_moves_most": "O", "moving_O's_metals": "Ga at 1.80 Å (4 O), Ga at 1.82 Å (5 O), Zn at 2.36 Å (5 O)", "atoms_within_3.5_Å_of_the_moving_O_xyz": "O 0.00 0.00 0.00; Ga 0.90 1.22 -0.97; Ga -1.82 0.06 0.07; Zn 0.21 -1.26 -1.99; O -1.46 -0.25 -2.14; O 0.80 -1.90 1.59; O -1.77 0.07 2.01; O 1.65 0.09 -2.21; O 1.81 2.21 0.31; O -2.38 1.83 -0.24; Ga 2.04 -2.23 0.27; O -0.10 2.52 -1.91; O 1.01 -2.83 -1.11; Ga -1.37 1.84 2.33; Zn 1.38 -0.80 3.04; O 3.33 -0.90 0.17; Ga -0.49 -3.19 1.23", "imaginary_wavenumber_cm⁻¹": 53}, "end": {"it_is": "an oxide ion", "its_anions": [{"atom": "O", "its_metals_(and_how_many_O_each_has)": "Ga at 1.81 Å (4 O), Ga at 1.94 Å (5 O), Ga at 1.97 Å (5 O)", "Bader_charge_e": -1.32}]}, "end_over_the_start_eV": {"r²SCAN": 0.68, "HSE06": 0.67, "DD-PBE0": 0.63, "HISS": 0.55, "HSE06, relaxed": 0.68}, "barrier_eV": {"r²SCAN": 1.47, "HSE06": 1.46, "DD-PBE0": 1.42, "HISS": 1.35, "HSE06, relaxed": 1.46}, "barrier's_range_across_methods": {"eV": 0.12, "percent_of_their_mean": 8}, "zero-point_change_eV": 0.01, "rates": {"100 °C": {"prefactor_THz": 11.0, "log10_of_the_rate_per_second": {"r²SCAN": -6.8, "HSE06": -6.7, "DD-PBE0": -6.2, "HISS": -5.2, "HSE06, relaxed": -6.7}, "range_in_decades": 1.6}, "250 °C": {"prefactor_THz": 13.0, "log10_of_the_rate_per_second": {"r²SCAN": -1.0, "HSE06": -0.9, "DD-PBE0": -0.6, "HISS": 0.1, "HSE06, relaxed": -1.0}, "range_in_decades": 1.1}, "400 °C": {"prefactor_THz": 14.0, "log10_of_the_rate_per_second": {"r²SCAN": 2.2, "HSE06": 2.2, "DD-PBE0": 2.5, "HISS": 3.0, "HSE06, relaxed": 2.2}, "range_in_decades": 0.9}}}], "barriers_of_the_other_hops_that_were_found,_in_r²SCAN_at_the_lower_cutoff_eV": [1.59, 2.2]}, {"charge": "0", "start": {"it_is": "a peroxide ion", "bonds": ["O–O at 1.492 Å"], "its_anions": [{"atom": "O", "its_metals_(and_how_many_O_each_has)": "Ga at 1.89 Å (5 O), Zn at 2.22 Å (5 O)", "Bader_charge_e": -0.7}, {"atom": "O", "its_metals_(and_how_many_O_each_has)": "Ga at 1.86 Å (4 O), Zn at 2.05 Å (4 O)", "Bader_charge_e": -0.71}]}, "other_charges'_lowest_forms,_with_electrons_at_the_conduction_edge": {"−1": {"away_Å": 6.2, "over_this_start,_with_that_move_but_no_barrier_eV": {"r²SCAN": -1.34, "HSE06": -1.35, "DD-PBE0": -1.86, "HISS": -1.59, "HSE06, relaxed": -1.38}}, "−2": {"away_Å": 6.2, "over_this_start,_with_that_move_but_no_barrier_eV": {"r²SCAN": -2.91, "HSE06": -3.34, "DD-PBE0": -4.41, "HISS": -4.01, "HSE06, relaxed": -3.37}}}, "search": "36 relaxations at neighbouring places, 17 NEBs and 20 saddles, some of which may be the same", "hops": [{"hop": "the O–O bond passes to another pair of O", "saddles_on_the_way": 1, "film's_change": {"furthest_move": "O by 0.96 Å", "move_over_0.5_Å": "2 O and 1 Zn", "bonds_broken": "1 Zn–O", "bonds_made": "1 Ga–O and 1 Zn–O"}, "saddle": {"its_unstable_mode_moves_most": "O", "bonds": ["O–O at 1.851 Å", "O–O at 2.081 Å"], "its_anions": [{"atom": "O", "its_metals_(and_how_many_O_each_has)": "Ga at 1.88 Å (4 O), Ga at 2.07 Å (5 O), Ga at 2.19 Å (5 O)", "Bader_charge_e": -1.0}, {"atom": "O", "its_metals_(and_how_many_O_each_has)": "Ga at 1.89 Å (5 O), Zn at 2.20 Å (5 O)", "Bader_charge_e": -0.67}, {"atom": "O", "its_metals_(and_how_many_O_each_has)": "Ga at 1.79 Å (4 O), Zn at 1.95 Å (4 O), Ga at 2.23 Å (5 O)", "Bader_charge_e": -1.11}], "moving_O's_metals": "Ga at 1.89 Å (5 O), Zn at 2.20 Å (5 O)", "atoms_within_3.5_Å_of_the_moving_O_xyz": "O 0.00 0.00 0.00; O 0.42 1.56 0.90; Ga -0.85 1.52 -0.72; O -0.94 -1.66 -0.83; Zn 1.77 -1.29 0.22; Zn -0.88 -2.23 1.03; O 0.83 -2.04 1.81; Ga -1.31 -0.89 -2.40; O -2.15 1.86 0.56; O -1.64 0.94 -2.33; Ga 2.28 1.65 1.20; O 1.51 -2.34 -1.36; O 3.05 0.10 0.59; Ga -1.27 2.01 2.21; O -1.01 0.39 3.07; O -0.18 3.05 -1.47", "imaginary_wavenumber_cm⁻¹": 318}, "end": {"it_is": "a peroxide ion", "bonds": ["O–O at 1.501 Å"], "its_anions": [{"atom": "O", "its_metals_(and_how_many_O_each_has)": "Ga at 1.91 Å (4 O), Ga at 2.22 Å (5 O)", "Bader_charge_e": -0.75}, {"atom": "O", "its_metals_(and_how_many_O_each_has)": "Ga at 1.86 Å (4 O), Zn at 2.29 Å (5 O)", "Bader_charge_e": -0.68}]}, "end_over_the_start_eV": {"r²SCAN": 0.61, "HSE06": 0.62, "DD-PBE0": 0.6, "HISS": 0.57, "HSE06, relaxed": 0.62}, "barrier_eV": {"r²SCAN": 1.05, "HSE06": 1.45, "DD-PBE0": 1.56, "HISS": 1.73, "HSE06, relaxed": 1.45}, "barrier's_range_across_methods": {"eV": 0.68, "percent_of_their_mean": 47}, "zero-point_change_eV": -0.03, "rates": {"100 °C": {"prefactor_THz": 15.0, "log10_of_the_rate_per_second": {"r²SCAN": -0.9, "HSE06": -6.3, "DD-PBE0": -7.9, "HISS": -10.1, "HSE06, relaxed": -6.4}, "range_in_decades": 9.2}, "250 °C": {"prefactor_THz": 13.0, "log10_of_the_rate_per_second": {"r²SCAN": 3.1, "HSE06": -0.8, "DD-PBE0": -1.9, "HISS": -3.5, "HSE06, relaxed": -0.8}, "range_in_decades": 6.6}, "400 °C": {"prefactor_THz": 13.0, "log10_of_the_rate_per_second": {"r²SCAN": 5.3, "HSE06": 2.3, "DD-PBE0": 1.4, "HISS": 0.2, "HSE06, relaxed": 2.3}, "range_in_decades": 5.1}}}], "barriers_of_the_other_hops_that_were_found,_in_r²SCAN_at_the_lower_cutoff_eV": [1.09, 1.4, 1.59, 1.84, 1.93, 1.99, 2.2], "notes": ["In r²SCAN, HSE06, DD-PBE0, HISS and relaxed HSE06, another charge's lowest form lies under the top of every hop that was found, so it may sooner change its charge in a film that has free electrons. Doing so in place may take more."]}], "note_on_the_runs": "A run of rough relaxations has up to four, with the time of all and the steps of the longest.", "run_times": ["rough r²SCAN relaxations of a search, in our DFT code, 15 runs (169 atoms): 216 to 2,301 s each on 4 vCPUs (AMD EPYC, Intel Xeon).", "rough r²SCAN bands, with their saddles and descents, in our DFT code, 29 runs (169 atoms): 267 to 4,261 s each on 4 vCPUs (AMD EPYC, AMD EPYC 9755, Intel Xeon).", "r²SCAN saddle search and single point, in our DFT code, 3 runs (169 atoms): 213 to 542 s each on 8 vCPUs (AMD EPYC, Intel Xeon).", "single points in HSE06, DD-PBE0, HISS, with the search for lower states, in our DFT code, 6 runs (169 atoms): 37 to 39 s each on one H100.", "HSE06 saddle search and single point, in our DFT code, 3 runs (169 atoms): 25 to 28 s each on one H100.", "r²SCAN relaxation and single point, in our DFT code, 3 runs (169 atoms): 172 to 182 s each on 8 vCPUs (AMD EPYC).", "HSE06 relaxation and single point, in our DFT code, 3 runs (169 atoms): 20 to 22 s each on one H100.", "the whole cell's rough r²SCAN force constants, by finite differences, in our DFT code, 5 runs (169 atoms): 158 to 164 s each on one H100."]}